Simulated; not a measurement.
{"solid": "W17O47", "about": "A crystal that was tested as a rival to conductors in their atomic layer deposition. It may be unstable, or no solid at these temperatures. It was relaxed from a database's structure, with no shaking. No other forms were searched, so this needn't be the lowest or the usual one.", "method": "Plane-wave PAW DFT, with no Hubbard U or spin–orbit coupling. rev-vdW-DF2 made the structures, and the other functionals are single points on those. Each energy had a search for lower electronic states, and is extrapolated to no smearing. optB88-vdW is close kin to rev-vdW-DF2, so their agreement shows little, and RPBE has no dispersion, which leaves layered and molecular crystals strained or unbound. Every functional's thermal terms come from rev-vdW-DF2's harmonic phonons (by phonopy), at a fixed volume, with no electronic, magnetic or configurational entropy. Melting, sublimation and other changes of phase are ignored.", "lab_check": "This sort of solid hasn't been checked against measurements here.", "formation_in_eV_an_atom": {"from": "solid W and O₂ as an ideal gas at 1 bar", "static_energy": {"rev-vdW-DF2": -2.272, "r²SCAN+rVV10": -2.321, "optB88-vdW": -2.374, "RPBE": -1.989}, "agreement_on_that": "The methods agree on the sign, and range over 0.39 eV an atom, or 17% of their mean.", "enthalpy_at_298_K": {"rev-vdW-DF2": -2.259, "r²SCAN+rVV10": -2.308, "optB88-vdW": -2.362, "RPBE": -1.977}, "free_energy_at_200_°C": {"rev-vdW-DF2": -1.94, "r²SCAN+rVV10": -1.989, "optB88-vdW": -2.042, "RPBE": -1.657}, "free_energy_at_300_°C": {"rev-vdW-DF2": -1.874, "r²SCAN+rVV10": -1.923, "optB88-vdW": -1.976, "RPBE": -1.591}, "free_energy_at_400_°C": {"rev-vdW-DF2": -1.808, "r²SCAN+rVV10": -1.857, "optB88-vdW": -1.91, "RPBE": -1.525}}, "in_rev-vdW-DF2": {"space_group": "P2/m (10)", "volume_in_Å³_an_atom": 13.61, "shortest_distances_in_Å": {"O–O": 2.357, "O–W": 1.813, "W–W": 3.286}, "structure": {"cell": {"a_Å": 12.375, "b_Å": 3.804, "c_Å": 18.97, "alpha": 90.0, "beta": 102.653, "gamma": 90.0}, "fractional_positions": "W 0.0321 0.0000 0.3558; W 0.9679 0.0000 0.6442; W 0.1992 0.0000 0.2112; W 0.8008 0.0000 0.7888; W 0.5009 0.0000 0.3073; W 0.4991 0.0000 0.6927; W 0.2825 0.0000 0.0338; W 0.7175 0.0000 0.9662; W 0.5792 0.0000 0.1237; W 0.4208 0.0000 0.8763; W 0.7813 0.0000 0.4592; W 0.2187 0.0000 0.5408; W 0.7604 0.0000 0.2836; W 0.2396 0.0000 0.7164; W 0.8935 0.0000 0.1494; W 0.1065 0.0000 0.8506; W 0.5000 0.0000 0.5000; O 0.0250 0.5000 0.3573; O 0.9750 0.5000 0.6427; O 0.1993 0.5000 0.2151; O 0.8007 0.5000 0.7849; O 0.5073 0.5000 0.3055; O 0.4927 0.5000 0.6945; O 0.2821 0.5000 0.0324; O 0.7179 0.5000 0.9676; O 0.5831 0.5000 0.1284; O 0.4169 0.5000 0.8716; O 0.7861 0.5000 0.4564; O 0.2139 0.5000 0.5436; O 0.7600 0.5000 0.2830; O 0.2400 0.5000 0.7170; O 0.8898 0.5000 0.1514; O 0.1102 0.5000 0.8486; O 0.5000 0.5000 0.5000; O 0.1048 0.0000 0.4550; O 0.8952 0.0000 0.5450; O 0.3409 0.0000 0.5017; O 0.6591 0.0000 0.4983; O 0.4681 0.0000 0.3967; O 0.5319 0.0000 0.6033; O 0.3565 0.0000 0.2540; O 0.6435 0.0000 0.7460; O 0.1420 0.0000 0.3060; O 0.8580 0.0000 0.6940; O 0.5940 0.0000 0.2325; O 0.4060 0.0000 0.7675; O 0.6722 0.0000 0.3599; O 0.3278 0.0000 0.6401; O 0.8729 0.0000 0.3805; O 0.1271 0.0000 0.6195; O 0.9142 0.0000 0.2625; O 0.0858 0.0000 0.7375; O 0.7450 0.0000 0.1754; O 0.2550 0.0000 0.8246; O 0.4283 0.0000 0.1005; O 0.5717 0.0000 0.8995; O 0.6219 0.0000 0.0382; O 0.3781 0.0000 0.9618; O 0.0440 0.0000 0.1649; O 0.9560 0.0000 0.8351; O 0.2226 0.0000 0.1161; O 0.7774 0.0000 0.8839; O 0.1602 0.0000 0.9505; O 0.8398 0.0000 0.0495"}, "phonons": {"atoms_in_the_supercell": 192, "highest_in_cm⁻¹_with_no_LO–TO_splitting": 992, "zero_point_energy_in_eV_an_atom": 0.071, "entropy_at_298_K_in_J/K_a_mole_of_formula_units": 1198.0}}, "moments_in_μB": {"rev-vdW-DF2": {"largest_on_an_atom": 0.24, "net_a_formula_unit": 0.92}, "r²SCAN+rVV10": {"largest_on_an_atom": 0.41, "net_a_formula_unit": 1.85}, "optB88-vdW": {"largest_on_an_atom": 0.25, "net_a_formula_unit": 0.94}, "RPBE": {"largest_on_an_atom": 0.33, "net_a_formula_unit": 1.42}}, "doubts": ["Only collinear magnetic orders that fit this cell were searched. Without a U these functionals describe such a salt's open d shells poorly.", "Some of these results are doubtful; see the notes after them."], "notes_on_the_results": {"doubts": ["The phonons' undisplaced supercell has forces of up to 0.59 eV/Å, so its k-mesh is too coarse or its electronic state is another, and its thermal terms are doubtful."]}, "run_times": ["rev-vdW-DF2 relaxation of a crystal (64 atoms): 31 s on 16 vCPUs (AMD EPYC).", "rev-vdW-DF2 single point, with a search for lower electronic states (64 atoms): 119 s on 16 vCPUs (AMD EPYC).", "r²SCAN+rVV10 single point, with a search for lower electronic states (64 atoms): 94 s on 16 vCPUs (AMD EPYC).", "optB88-vdW single point, with a search for lower electronic states (64 atoms): 74 s on 16 vCPUs (AMD EPYC).", "RPBE single point, with a search for lower electronic states (64 atoms): 49 s on 16 vCPUs (AMD EPYC).", "rev-vdW-DF2 forces for phonopy's finite displacements, in the DFT code (192 atoms): 4,147 s on 16 vCPUs (AMD EPYC)."]}